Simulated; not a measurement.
{"series": "Pairs of Ta on a site of Hf with a defect on a site of Hf in polar Hf0.5Zr0.5O2 with its cations ordered, at the charge +1", "what_changes": "the partner", "about": "These values are gathered from the members' own records, and the series may have further members that aren't given here. A pair of members is compared in the methods that have both. The methods disagree on it if two put it in opposite orders, each by more than any stated margin, and it's otherwise too close to tell if one is within that margin. Signs are counted likewise. A percentage is null where the mean size is within the margin. Agreement between methods doesn't show that they're right.", "quantities": [{"quantity": "the relaxation volume with the Fermi level tied to the conduction band's edge, in Å³", "methods_and_checks": ["Plane-wave PAW DFT, from supercells' stresses, with each method on its own lattice. Against measurements, and as a share of their mean size, HSE06 missed the volumes of 12 dopants in Si, Ge, GaAs and diamond by 20% on average, the pressure shifts of 16 levels in Si, Ge, GaAs and InP by 19%, and the traceless dipoles of 6 defects in Si and diamond by 26%, with every clear sign right. Most of those levels' shifts are largely the band's own. No other host was checked, and so no oxide or nitride."], "members": [{"member": "Al on a site of Hf", "HSE06": -4.1, "DD-r²SCAN": -3.8, "r²SCAN": -3.9}, {"member": "Sc on a site of Hf", "HSE06": -0.9, "DD-r²SCAN": -0.6, "r²SCAN": -0.8}, {"member": "Si on a site of Hf", "HSE06": -0.5, "DD-r²SCAN": -0.3, "r²SCAN": 0.1}], "agreement": {"margin": 0.7, "all methods": {"on_each_member's_sign": {"agree": 1, "disagree": 0, "too_close_to_tell": 2}, "on_each_pair's_order": {"agree": 2, "disagree": 0, "too_close_to_tell": 1}}, "DD-r²SCAN against HSE06": {"on_each_member's_sign": {"agree": 1, "disagree": 0, "too_close_to_tell": 2}, "on_each_pair's_order": {"agree": 2, "disagree": 0, "too_close_to_tell": 1}, "mean_difference": 0.267, "mean_absolute_difference_as_percent_of_the_mean_size": 14.5, "mean_absolute_difference_in_changes_between_members_as_percent_of_their_mean_size": 2.8}, "r²SCAN against HSE06": {"on_each_member's_sign": {"agree": 2, "disagree": 0, "too_close_to_tell": 1}, "on_each_pair's_order": {"agree": 2, "disagree": 0, "too_close_to_tell": 1}, "mean_difference": 0.3, "mean_absolute_difference_as_percent_of_the_mean_size": 16.4, "mean_absolute_difference_in_changes_between_members_as_percent_of_their_mean_size": 13.9}}}]}